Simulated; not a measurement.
{"material": "P6/mmm TiB₂(10-11) on R-3 CaMgC₂O₆(21-34)", "family": "metals on semiconductors and insulators", "design": {"substrate": "CaMgC2O6", "film": "TiB2", "fit": 1}, "method": "One abrupt interface between two stoichiometric slabs in vacuum, at 0 K, with the film strained to the substrate. Indices are on the axes of each space group's standard setting. Each crystal was relaxed beforehand in r²SCAN+rVV10 in VASP. The learned potential PET-MAD ranked its faces and endings, and with D3 chose the arrangement, and but for magnetic metals and some other magnets set the film's thinning and inner displacements and each slab's far face, which DFT holds as they are. r²SCAN+rVV10 in our DFT code (PAW, 480 eV, dipole correction) relaxed up to 6 Å on each side of the interface, and the same atoms of each slab alone, for up to three pairs of endings. The values are those of the pair with the highest work of separation less the cost of its two cuts, which is the potential's less what the bare slabs gain in DFT. Band edges are those of the unstrained bulk crystals in HSE06, plus any spin–orbit shift from r²SCAN in VASP, lined up by the atoms' potentials in each slab's middle, and followed to the interface along any field there.", "check_against_measurements": {"summary": "The barriers were compared with published measurements on 249 pairs, whatever face was measured and with a pair's two barriers related by its measured gap, and were 0.45 eV off for electrons and 0.53 for holes (root mean square), with the largest misses on wide gaps. Their differences between two substrates under one metal beat predicting none, though for electrons only narrowly without the gaps of over 5 eV, but those between two metals on one substrate didn't: they were 0.44 eV off against 0.38, though 70% of those measured at 0.2 eV or more had the right sign. The works were compared with those of 62 pairs, mostly from liquid drops on ceramics or glass and then raised by 28% (the median by which the solid metals' calculated surface energies exceed their liquids' measured surface tensions), and were 0.76 J/m² too high on average, most of all on nitrides, SiC and diamond, and their differences were worse than predicting none (1.04 against 0.54 J/m²). The dipole is unchecked. Where two metals' barriers were calculated to differ by 0.65 eV or more, the measured difference was typically a third of that, so a ranking of metals is the calculation's, and may not hold in real contacts. The 25 electron barriers that were calculated at 0.6 eV or less, with 1.5 eV or more for holes, were 0.5 eV too low on average. About a fifth of the library was added after this comparison: most of its magnets, ordered alloys and semimetals, every crystal of over 24 atoms, and those with Pr, Nd or a noble gas. Eleven electron barriers with those metals, seven of them Cr's, were then 0.77 eV off, or 0.43 without Cr on BN, which was 2.2 eV too low. Three more were stopped unfinished.", "properties": {"electron barrier": {"bar": "missed, with an error in a change of substrate of 0.63 eV, against a bar of 0.40 and 1.31 for predicting no change", "least_change_taken_as_resolved": "0.65 eV"}, "hole barrier": {"bar": "missed, with an error in a change of substrate of 0.80 eV, against a bar of 0.40 and 1.71 for predicting no change", "least_change_taken_as_resolved": "0.8 eV"}}, "failed": {"a barrier's change between two metals on one substrate": "an error of 0.44 eV, against a bar of 0.40 and 0.38 for predicting no change", "work of separation": "an error in a change of 1.04 J/m², against a bar of 0.45 and 0.54 for predicting no change"}}, "known_limit": "Against measurements of liquid metals on crystals with a gap, this method's works of separation did worse than predicting no change. They are those of ideal, clean faces, and can be many times the measured ones, above all on diamond, SiC and nitrides. Our DFT code often warns that a k-mesh, which is shifted off Γ, lacks the crystal's symmetry. For 107 bulk crystals with that warning, the HSE06 gaps were within 0.1 eV of VASP's. Its effect on the slabs is untested.", "warnings": ["Nothing tests how far the two crystals would react in time, or whether this interface could be grown. Other faces, endings or oxygen contents can give very different values."], "caution": "Some of these results are doubtful; see the notes after them.", "substrate": {"formula": "CaMgC2O6", "space_group": "R-3", "lattice_lengths_A": [4.799, 4.799, 15.788], "face": "(21-34)", "cells_in_the_ending": 1, "outer_planes_before_relaxing": "O₂, CaMgCO at 1.0 Å, CO at 1.3 Å, O₂ at 1.6 Å", "on_the_relaxed_bare_face": "each element's outermost atom lies at a depth of 0.0 Å for O, 0.6 Å for C, 0.7 Å for Mg and 0.9 Å for Ca", "hse06_gap_eV": 7.2, "r2scan_rvv10_gap_without_spin_orbit_coupling_eV": 5.84, "spin_orbit_coupling_included": false, "bare_ionisation_energy_eV": 8.22, "bare_electron_affinity_eV": 1.02}, "film": {"formula": "TiB2", "space_group": "P6/mmm", "lattice_lengths_A": [3.026, 3.026, 3.219], "face": "(10-11)", "cells_in_the_ending": 1, "outer_planes_before_relaxing": "B, Ti at 0.3 Å, B at 0.7 Å, B at 2.0 Å", "on_the_relaxed_bare_face": "each element's outermost atom lies at a depth of 0.0 Å for B and 0.3 Å for Ti", "note": "The lattice lengths are the unstrained crystal's, and the bare levels the strained film's.", "bare_work_function_eV": 4.62}, "fit": "6 cells of TiB₂(10-11) on 1 of CaMgC₂O₆(21-34), with [1-210] along [01-1-1], in 71.9 Å² and 238 atoms; the film is strained by +0.1% and −4.7% in the plane and +0.5% along its normal", "values": {"electron_barrier_eV": 2.48, "hole_barrier_eV": 4.72, "work_of_separation_J_per_m2": 0.85, "shortest_distance_across_A": 1.53, "interface_dipole_eV": 1.12}, "standard_errors": {}, "definitions": {"electron_barrier_eV": "The substrate's conduction edge less the Fermi level.", "hole_barrier_eV": "The Fermi level less the substrate's valence edge.", "work_of_separation_J_per_m2": "The energy to part the interface into two relaxed slabs, with the film still strained.", "shortest_distance_across_A": "The shortest distance between an atom of the substrate and one of the film.", "interface_dipole_eV": "How far joining raises the film's levels against the substrate's, from where a common vacuum level puts them."}, "search": ["the learned potential PET-MAD, with D3's dispersion, relaxed 32 placings, and has a work of separation of 1.27 J/m² for this one", "CaMgC₂O₆ ends, before relaxing and in one cell of its face, in O₂, CaMgCO at 1.0 Å, CO at 1.3 Å, O₂ at 1.6 Å", "TiB₂ ends, before relaxing and in one cell of its face, in B, Ti at 0.3 Å, B at 0.7 Å, B at 2.0 Å"], "other_endings": [], "bonding": "shortest distance across 1.53 Å (B–O, the film's atom first); contacts within 1.17 times their covalent radii and 0.7 Å of both atoms' shortest: B–O 1.4 per nm² at 1.53 Å, Ti–O 2.8 per nm² at 2.18–2.27 Å, B–Mg 1.4 per nm² at 2.39 Å, B–Ca 4.2 per nm² at 2.86–3.00 Å, Ti–Ca 1.4 per nm² at 3.32 Å", "structure": {"cell_A": [[5.947, 0.0, 0.0], [-2.075, 12.092, 0.0], [0.0, 0.0, 44.8]], "symbols": "O O O C Ca Mg C O O O O O O C Ca Mg C O O O O O O C Ca Mg C O O O O O O C Ca Mg C O O O O O O C Ca Mg C O O O O O O C Ca Mg C O O O O O O C Ca Mg C O O O O O O C Ca Mg C O O O O O O C Ca Mg C O O O O O O C Ca Mg C O O O O O O C Ca Mg C O O O O O O C Ca Mg C O O O O O O C Ca Mg C O O O B Ti B B Ti B B Ti B B Ti B B Ti B B Ti B B Ti B B Ti B B Ti B B Ti B B Ti B B Ti B B Ti B B Ti B B Ti B B Ti B B Ti B B Ti B B Ti B B Ti B B Ti B B Ti B B Ti B B Ti B B Ti B B Ti B B Ti B B Ti B B Ti B B Ti B B Ti B B Ti B B Ti B B Ti B B Ti B B Ti B", "substrate_atoms": 130, "positions_from_the_learned_potential_A": [[0.22, 11.26, 6.59], [1.41, 3.39, 7.03], [1.17, 5.62, 7.11], [1.04, 4.44, 7.61], [1.61, 1.2, 7.78], [0.42, 7.28, 7.79], [0.17, 10.56, 7.62], [0.01, 9.25, 7.63], [4.46, 6.89, 8.1], [3.33, 11.44, 8.35], [0.14, 11.15, 8.79], [0.47, 4.35, 8.82], [5.46, 1.53, 8.74], [5.14, 0.32, 9.12], [3.99, 9.37, 9.16], [4.75, 3.36, 9.33], [4.13, 6.4, 9.23], [3.76, 5.18, 9.37], [2.88, 2.39, 9.49], [1.21, 7.3, 9.63], [4.13, 7.2, 10.24], [4.61, 0.14, 10.28], [1.8, 9.33, 10.31], [1.23, 8.21, 10.55], [1.75, 5.15, 10.63], [0.81, 11.18, 10.66], [2.39, 2.12, 10.65], [1.87, 0.97, 10.88], [-1.01, 10.23, 11.09], [5.28, 3.12, 11.24], [2.36, 3.03, 11.55], [0.7, 7.96, 11.69], [-0.28, 5.22, 11.84], [5.18, 4.06, 12.11], [-0.14, 0.98, 12.14], [-1.18, 7.05, 12.15], [-1.57, 10.01, 12.22], [3.89, 8.86, 12.5], [2.95, 6.12, 12.5], [1.26, 11.06, 12.68], [-1.68, 10.97, 13.06], [4.65, 3.82, 13.25], [3.75, 1.07, 13.31], [1.18, 12.0, 13.56], [1.8, 8.95, 13.6], [2.84, 2.9, 13.6], [2.42, 5.89, 13.64], [1.92, 4.73, 13.9], [1.02, 1.99, 13.96], [-0.68, 6.92, 14.14], [2.34, 6.83, 14.52], [0.64, 11.77, 14.71], [-0.26, 9.03, 14.77], [-0.76, 7.86, 15.02], [-0.14, 4.81, 15.06], [-1.18, 10.85, 15.06], [0.48, 1.75, 15.1], [-0.01, 0.59, 15.36], [2.96, 9.94, 15.42], [3.33, 2.78, 15.6], [0.4, 2.69, 15.98], [-1.3, 7.63, 16.17], [3.75, 4.88, 16.23], [3.25, 3.72, 16.48], [3.87, 0.66, 16.52], [2.84, 6.71, 16.52], [2.42, 9.7, 16.56], [1.92, 8.54, 16.82], [1.02, 5.8, 16.87], [-0.68, 10.73, 17.06], [2.34, 10.64, 17.44], [2.71, 3.48, 17.63], [1.81, 0.74, 17.68], [-0.76, 11.67, 17.94], [-0.14, 8.62, 17.98], [0.9, 2.57, 17.98], [0.48, 5.56, 18.02], [-0.01, 4.4, 18.28], [5.03, 1.65, 18.33], [3.33, 6.59, 18.52], [0.4, 6.5, 18.9], [-1.3, 11.44, 19.08], [3.75, 8.69, 19.14], [3.25, 7.53, 19.4], [3.87, 4.47, 19.44], [2.84, 10.52, 19.44], [4.5, 1.42, 19.48], [4.0, 0.25, 19.73], [1.02, 9.6, 19.79], [1.4, 2.45, 19.98], [4.41, 2.35, 20.36], [2.71, 7.3, 20.54], [1.79, 4.54, 20.62], [1.29, 3.38, 20.85], [1.94, 0.32, 20.8], [0.92, 6.37, 20.9], [0.53, 9.38, 20.95], [0.06, 8.22, 21.25], [4.98, 5.57, 21.36], [3.39, 10.4, 21.53], [0.47, 10.33, 21.81], [0.73, 3.16, 21.99], [0.01, 0.36, 22.25], [3.38, 11.28, 22.45], [3.93, 8.16, 22.29], [4.86, 2.17, 22.3], [4.48, 5.2, 22.47], [3.95, 4.04, 22.6], [3.16, 1.05, 22.65], [1.5, 6.28, 22.96], [4.46, 6.03, 23.47], [2.91, 11.01, 23.61], [2.0, 8.32, 23.71], [1.52, 7.14, 23.92], [1.93, 4.09, 23.88], [1.08, 10.12, 23.69], [2.5, 0.91, 23.74], [0.29, 11.84, 24.3], [-0.75, 9.19, 24.07], [4.86, 2.17, 24.39], [1.86, 1.86, 24.27], [1.1, 6.79, 25.08], [-0.09, 3.95, 25.28], [4.78, 3.24, 25.06], [0.24, 0.42, 25.1], [-0.75, 5.93, 25.35], [-1.22, 9.0, 25.22], [4.46, 7.85, 25.67], [-1.46, 10.06, 26.0], [3.66, 3.73, 25.46], [0.06, 5.01, 38.21], [4.6, 3.36, 37.89], [4.5, 5.62, 37.71], [4.44, 6.68, 36.24], [0.07, 4.94, 35.88], [-0.04, 7.23, 35.56], [4.56, 4.27, 34.19], [4.45, 6.55, 33.86], [0.08, 4.81, 33.52], [0.02, 5.88, 32.16], [4.57, 4.13, 31.82], [4.46, 6.42, 31.49], [0.15, 3.45, 30.1], [0.03, 5.74, 29.81], [4.58, 3.98, 29.43], [4.52, 5.08, 28.04], [0.17, 3.31, 27.72], [0.04, 5.69, 27.57], [3.03, 5.01, 38.21], [1.63, 3.36, 37.89], [1.53, 5.62, 37.71], [1.47, 6.68, 36.24], [3.04, 4.94, 35.88], [2.94, 7.23, 35.56], [1.59, 4.27, 34.19], [1.48, 6.55, 33.86], [3.05, 4.81, 33.52], [3.0, 5.88, 32.16], [1.6, 4.13, 31.81], [1.49, 6.42, 31.49], [3.12, 3.45, 30.1], [3.01, 5.74, 29.81], [1.62, 4.0, 29.42], [1.56, 5.07, 27.97], [3.15, 3.31, 27.66], [3.03, 5.68, 27.5], [4.32, 9.05, 38.21], [2.92, 7.4, 37.89], [2.82, 9.65, 37.71], [2.76, 10.71, 36.24], [4.33, 8.98, 35.88], [-1.72, 11.26, 35.56], [2.88, 8.3, 34.19], [2.77, 10.58, 33.86], [4.35, 8.84, 33.52], [-1.66, 9.91, 32.16], [2.89, 8.16, 31.82], [2.78, 10.45, 31.5], [4.41, 7.49, 30.13], [-1.65, 9.78, 29.81], [2.89, 8.04, 29.44], [2.82, 9.11, 28.02], [4.41, 7.34, 27.79], [-1.64, 9.66, 27.47], [1.74, 0.98, 38.21], [-1.74, 11.43, 37.89], [0.24, 1.59, 37.71], [0.18, 2.65, 36.24], [1.75, 0.91, 35.88], [1.64, 3.2, 35.56], [0.3, 0.24, 34.19], [0.19, 2.52, 33.86], [1.76, 0.78, 33.52], [1.71, 1.85, 32.16], [0.31, 0.1, 31.83], [0.2, 2.39, 31.49], [-0.25, 11.53, 30.14], [1.72, 1.71, 29.79], [-1.75, 12.07, 29.47], [0.27, 1.0, 27.95], [-0.19, 11.38, 27.84], [1.74, 1.62, 27.46], [1.35, 9.05, 38.21], [-0.05, 7.4, 37.89], [-0.16, 9.65, 37.71], [-0.21, 10.71, 36.24], [1.36, 8.98, 35.88], [1.25, 11.26, 35.56], [-0.09, 8.3, 34.19], [-0.2, 10.58, 33.86], [1.37, 8.84, 33.52], [1.31, 9.91, 32.16], [-0.08, 8.16, 31.82], [-0.19, 10.45, 31.5], [1.43, 7.48, 30.11], [1.33, 9.78, 29.82], [-0.07, 8.04, 29.46], [-0.11, 9.1, 28.07], [1.45, 7.34, 27.69], [1.33, 9.69, 27.46], [4.72, 0.98, 38.21], [1.24, 11.43, 37.89], [3.21, 1.59, 37.71], [3.15, 2.65, 36.24], [4.73, 0.91, 35.88], [4.62, 3.2, 35.56], [3.27, 0.24, 34.19], [3.16, 2.52, 33.86], [4.74, 0.78, 33.52], [4.68, 1.85, 32.16], [3.28, 0.1, 31.83], [3.17, 2.39, 31.49], [2.73, 11.53, 30.15], [4.7, 1.71, 29.79], [1.21, 12.08, 29.48], [3.24, 1.04, 27.98], [2.67, 11.39, 27.89], [4.72, 1.59, 27.46]], "relaxed_positions_A": [[0.22, 11.26, 6.59], [1.41, 3.39, 7.03], [1.17, 5.62, 7.11], [1.04, 4.44, 7.61], [1.61, 1.2, 7.78], [0.42, 7.28, 7.79], [0.17, 10.56, 7.62], [0.01, 9.25, 7.63], [4.46, 6.89, 8.1], [3.33, 11.44, 8.35], [0.14, 11.15, 8.79], [0.47, 4.35, 8.82], [5.46, 1.53, 8.74], [5.14, 0.32, 9.12], [3.99, 9.37, 9.16], [4.75, 3.36, 9.33], [4.13, 6.4, 9.23], [3.76, 5.18, 9.37], [2.88, 2.39, 9.49], [1.21, 7.3, 9.63], [4.13, 7.2, 10.24], [4.61, 0.14, 10.28], [1.8, 9.33, 10.31], [1.23, 8.21, 10.55], [1.75, 5.15, 10.63], [0.81, 11.18, 10.66], [2.39, 2.12, 10.65], [1.87, 0.97, 10.88], [-1.01, 10.23, 11.09], [5.28, 3.12, 11.24], [2.36, 3.03, 11.55], [0.7, 7.96, 11.69], [-0.28, 5.22, 11.84], [5.18, 4.06, 12.11], [-0.14, 0.98, 12.14], [-1.18, 7.05, 12.15], [-1.57, 10.01, 12.22], [3.89, 8.86, 12.5], [2.95, 6.12, 12.5], [1.26, 11.06, 12.68], [-1.68, 10.97, 13.06], [4.65, 3.82, 13.25], [3.75, 1.07, 13.31], [1.18, 12.0, 13.56], [1.8, 8.95, 13.6], [2.84, 2.9, 13.6], [2.42, 5.89, 13.64], [1.92, 4.73, 13.9], [1.02, 1.99, 13.96], [-0.68, 6.92, 14.14], [2.34, 6.83, 14.52], [0.64, 11.77, 14.71], [-0.26, 9.03, 14.77], [-0.76, 7.86, 15.02], [-0.14, 4.81, 15.06], [-1.18, 10.85, 15.06], [0.48, 1.75, 15.1], [-0.01, 0.59, 15.36], [2.96, 9.94, 15.42], [3.33, 2.78, 15.6], [0.4, 2.69, 15.98], [-1.3, 7.63, 16.17], [3.75, 4.88, 16.23], [3.25, 3.72, 16.48], [3.87, 0.66, 16.52], [2.84, 6.71, 16.52], [2.42, 9.7, 16.56], [1.92, 8.54, 16.82], [1.02, 5.8, 16.87], [-0.68, 10.73, 17.06], [2.34, 10.64, 17.44], [2.71, 3.48, 17.63], [1.81, 0.74, 17.68], [-0.76, 11.67, 17.94], [-0.14, 8.62, 17.98], [0.9, 2.57, 17.98], [0.48, 5.56, 18.02], [-0.01, 4.4, 18.28], [5.03, 1.65, 18.33], [3.33, 6.59, 18.52], [0.4, 6.5, 18.9], [-1.3, 11.44, 19.08], [3.75, 8.69, 19.14], [3.25, 7.53, 19.4], [3.87, 4.47, 19.44], [2.84, 10.52, 19.44], [4.5, 1.42, 19.48], [4.0, 0.25, 19.73], [1.02, 9.6, 19.79], [1.4, 2.45, 19.98], [4.41, 2.36, 20.35], [2.71, 7.31, 20.53], [1.79, 4.56, 20.56], [1.28, 3.41, 20.84], [1.93, 0.32, 20.84], [0.91, 6.37, 20.91], [0.52, 9.37, 20.95], [0.03, 8.22, 21.21], [4.96, 5.56, 21.32], [3.39, 10.4, 21.51], [0.48, 10.32, 21.82], [0.7, 3.22, 21.97], [-0.03, 0.39, 22.2], [3.36, 11.31, 22.43], [3.93, 8.18, 22.33], [4.84, 2.19, 22.34], [4.47, 5.22, 22.46], [3.92, 4.07, 22.6], [3.13, 1.08, 22.63], [1.59, 6.26, 22.84], [4.49, 6.06, 23.44], [2.88, 11.05, 23.59], [1.97, 8.31, 23.64], [1.54, 7.11, 23.82], [1.89, 4.14, 23.97], [1.05, 10.12, 23.75], [2.43, 0.93, 23.71], [0.21, 11.86, 24.25], [-0.76, 9.18, 24.09], [4.82, 2.18, 24.4], [1.78, 1.89, 24.22], [1.12, 6.71, 24.95], [-0.15, 4.01, 25.2], [4.73, 3.26, 25.07], [0.21, 0.48, 25.19], [-0.72, 5.96, 25.36], [-1.24, 8.98, 25.25], [4.46, 7.83, 25.69], [-1.5, 10.03, 26.02], [3.61, 3.73, 25.5], [0.06, 5.0, 38.28], [4.6, 3.35, 37.97], [4.5, 5.61, 37.79], [4.44, 6.67, 36.32], [0.07, 4.93, 35.96], [-0.04, 7.22, 35.64], [4.56, 4.25, 34.27], [4.45, 6.54, 33.94], [0.08, 4.79, 33.6], [0.02, 5.86, 32.24], [4.57, 4.11, 31.89], [4.46, 6.41, 31.56], [0.15, 3.44, 30.16], [0.03, 5.72, 29.88], [4.58, 3.97, 29.48], [4.52, 5.09, 28.13], [0.17, 3.29, 27.81], [0.03, 5.69, 27.62], [3.03, 5.0, 38.28], [1.63, 3.35, 37.97], [1.53, 5.61, 37.79], [1.47, 6.67, 36.32], [3.04, 4.93, 35.96], [2.93, 7.22, 35.64], [1.59, 4.25, 34.27], [1.48, 6.54, 33.94], [3.05, 4.79, 33.6], [3.0, 5.86, 32.24], [1.6, 4.11, 31.89], [1.49, 6.41, 31.56], [3.12, 3.44, 30.17], [3.01, 5.72, 29.88], [1.62, 3.98, 29.46], [1.56, 5.07, 28.05], [3.17, 3.3, 27.67], [3.02, 5.7, 27.57], [4.32, 9.03, 38.28], [2.92, 7.38, 37.97], [2.82, 9.64, 37.79], [2.76, 10.7, 36.32], [4.33, 8.96, 35.96], [-1.72, 11.25, 35.64], [2.88, 8.28, 34.27], [2.77, 10.57, 33.94], [4.34, 8.82, 33.6], [-1.66, 9.9, 32.24], [2.89, 8.15, 31.89], [2.78, 10.44, 31.57], [4.41, 7.48, 30.19], [-1.65, 9.77, 29.87], [2.9, 8.02, 29.49], [2.82, 9.1, 28.09], [4.4, 7.34, 27.82], [-1.64, 9.65, 27.5], [1.74, 0.97, 38.28], [-1.74, 11.41, 37.97], [0.23, 1.58, 37.79], [0.18, 2.64, 36.32], [1.75, 0.9, 35.96], [1.64, 3.18, 35.64], [0.3, 0.22, 34.27], [0.19, 2.51, 33.94], [1.76, 0.76, 33.6], [1.7, 1.83, 32.24], [0.31, 0.09, 31.9], [0.2, 2.38, 31.56], [-0.25, 11.51, 30.2], [1.72, 1.7, 29.86], [-1.75, 12.07, 29.52], [0.28, 0.99, 28.01], [-0.19, 11.37, 27.89], [1.74, 1.62, 27.51], [1.35, 9.03, 38.28], [-0.06, 7.38, 37.97], [-0.16, 9.64, 37.79], [-0.22, 10.7, 36.32], [1.36, 8.96, 35.96], [1.25, 11.25, 35.64], [-0.1, 8.28, 34.27], [-0.2, 10.57, 33.94], [1.37, 8.82, 33.6], [1.31, 9.9, 32.24], [-0.09, 8.15, 31.89], [-0.19, 10.44, 31.57], [1.44, 7.47, 30.18], [1.32, 9.77, 29.87], [-0.07, 8.02, 29.49], [-0.11, 9.09, 28.12], [1.45, 7.32, 27.8], [1.33, 9.69, 27.51], [4.71, 0.97, 38.28], [1.23, 11.41, 37.97], [3.21, 1.58, 37.79], [3.15, 2.64, 36.32], [4.73, 0.9, 35.96], [4.62, 3.18, 35.64], [3.27, 0.22, 34.27], [3.16, 2.51, 33.94], [4.74, 0.76, 33.6], [4.68, 1.83, 32.24], [3.28, 0.09, 31.91], [3.17, 2.38, 31.56], [2.73, 11.52, 30.21], [4.69, 1.7, 29.86], [1.22, 12.07, 29.52], [3.24, 1.06, 28.07], [2.69, 11.37, 27.96], [4.73, 1.58, 27.52]], "largest_force_eV_per_A": 0.166}, "notes_on_the_results": {"warnings": ["The joined cell has rearranged, moving an atom of O in CaMgC₂O₆ by 1.7 Å, and another search could end elsewhere.", "Alone, the slab of CaMgC₂O₆ has rearranged, moving an atom of O by 2.0 Å, much as in the joined cell. Its bare levels are that slab's, and the work is measured against it."]}, "run_times": ["structure search with the learned potential PET-MAD and D3 (238 atoms): 1,477 s on 16 vCPUs (AMD EPYC).", "r²SCAN+rVV10 potentials and edges of a bulk crystal in our DFT code (10 atoms): 6 s on 16 vCPUs (AMD EPYC).", "HSE06 band edges of a bulk crystal in our DFT code (10 atoms): 7 s on 16 vCPUs (Intel Xeon).", "r²SCAN+rVV10 relaxation of a slab in our DFT code, 3 runs (108 to 238 atoms): 142 to 2,274 s each on 16 vCPUs (Intel Xeon).", "r²SCAN+rVV10 single point of a slab in our DFT code (238 atoms): 343 s on 60 vCPUs (Intel Xeon).", "r²SCAN+rVV10 single point of a slab in our DFT code, 2 runs (108 to 130 atoms): 103 to 236 s each on 16 vCPUs (Intel Xeon)."]}